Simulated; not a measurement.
{"formula": "Sr5Si3", "space_group": "I4/mcm", "property": "Bader charges", "method": {"name": "r²SCAN, with Bader's analysis of the density", "program": "our DFT code", "known_error": "In our tests on over 100 crystals, our DFT code's and VASP's mean charges of an element differed by 0.01 e in the median, and by about 0.3 e at most, in perchlorates, where our DFT code's match a calculation with all the electrons."}, "notes": ["Sites are numbered by element in the order of the structure's list, and are given only where an element's atoms differ by 0.05 e or more.", "A Bader charge is not an oxidation state: in a salt it's usually smaller, and in an alloy it also counts how the atoms share the space.", "Our own script averages the atoms' charges, and gives any maximum of the density on a bond between two like atoms of a non-metal or metalloid to those atoms.", "Electrons between the atoms, as in an electride, count as an atom's unless the density has a maximum there."], "caution": "The crystal's structure or ground state is in some doubt; see the notes after the results.", "values": {"mean_charges_e": {"Sr": 1.26, "Si": -2.1}, "charges_of_unlike_sites_e": {"Si1": -2.6, "Si2": -1.85}, "mean_basin_volumes_Å3": {"Sr": 23.4, "Si": 47.0}}, "structure": {"cell": {"a": 8.076, "c": 15.838}, "sites": [["Sr", "4c", 0, 0, 0], ["Sr", "16l", 0.1802, 0.6802, 0.1408], ["Si", "4a", 0, 0, 0.25], ["Si", "8h", 0.3928, 0.8928, 0]], "relaxed_in": "r²SCAN", "starting_structure": "a guess, made by putting other elements into another crystal's structure, and relaxing or resizing it with learned potentials"}, "ground_state": {"method": "r²SCAN", "program": "our DFT code", "energy_above_hull_meV_per_atom": 1, "magnetic_order": "ferromagnetic", "kind_of_order_is_decided_in_this_method": false}, "notes_on_the_results": {"notes": ["The remaining notes are on the crystal's structure and ground state.", "The crystal's relaxation began in space group P4/ncc with 32 atoms in the primitive cell, and ended within 0.03 Å of the higher symmetry of space group I4/mcm.", "The magnetic order is undecided, since a rougher run with opposed spins, which are slight within the atomic spheres, ended near or below parallel spins and wasn't followed up. DFT often gives a metal weak moments that the real one lacks, so this one's may not be real."]}, "run_times": {"this_property": ["Our DFT code, r²SCAN single point with Bader charges, 2 runs (32 atoms, 100 k-points, spin-polarised): 1.9 to 3.4 min each on 16 vCPUs (Intel Xeon)."]}}